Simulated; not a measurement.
{"title": "Electromigration barriers: the Al antisite with a vacancy in AuAl", "crystal": {"formula": "AuAl", "structure": "space group P2_1/m", "space group": "P2_1/m (11)", "r²SCAN conventional cell's edges in Å, and its angles": [6.331, 3.42, 6.349, 90.0, 92.222, 90.0]}, "method": "Plane-wave PAW DFT in our DFT code, in a periodic cell of 96 sites, at the perfect crystal's lattice at 0 K, with no spin–orbit coupling or zero-point energy. The learned potential PET-MAD proposed the starting structures, and gives none of the values. Structures and vibrations are r²SCAN's, without spin, with 0.25 eV of Gaussian smearing and k-points about 0.25 Å⁻¹ apart. Energies are single points on an interpolated mesh that is three times as fine, extrapolated from 0.15 eV of smearing to none, each with a search for lower electronic and magnetic states at 0.34 Å⁻¹. PBEsol and RPBE take those structures, scaled to their own volumes of the crystal. The smooth cutoff's middle is 420 eV in r²SCAN and 360 eV in the others. Each energy is corrected to zero pressure, by r²SCAN's stress and bulk modulus. The vibrations of form 3, form 4, form 2, form 5, form 6, form 8, form 7, the saddle of hop 3, the saddle of hop 4 and the saddle of hop 9 were run separately, in 92 minutes on an H100, and aren't among its listed runs.", "lab_check": "This method missed its lab check. The main method differed from the measured values of 12 energies of vacancies' formation and migration by 12% on average; 5 elements' activation energies of self-diffusion by 3% on average; 5 elements' diffusion coefficients at high temperatures by a factor of 6.9 on average (all too low); 7 tracers' activation energies in compounds by 27% on average (5 too high); and 4 tracers' diffusion coefficients in compounds by a factor of 110 on average (all too low). Those are in Al, Co, Cu, Mo, MoSi2, Ni2Si, Ni3Al, NiAl, TiAl and W, and we found no firm value for Ru, Rh or Ir. Only the compounds' tracers were outside our limits. Compounds were taken as exactly stoichiometric, though a slight excess of one element can move their energies by more than these misses.", "our_tests": "In r²SCAN, in five or six crystals of high symmetry, cells of over twice the size moved 24 single defects' formation energies by 2% on average (0.13 eV at most), and 10 vacancies' barriers by 2% (0.08 eV). One of those cells' 9 searches for an interstitial missed its lowest form, by 0.2 eV. Denser k-points moved such energies by under 1% on average, and prefactors by up to threefold. A second search, on another potential, repeated 20 of 20 defects' barriers, and VASP's single points differed on 13 by under 1% on average (0.04 eV at most). A search can still miss a lower form or route. ", "about": "As this defect travels it carries 1 Al atom with it and 2 Au atoms the other way. A migration barrier is the highest saddle of the lowest route found on which the defect advances without end, over the lowest form that has the same atoms, which needn't lie on that route. How much it carries depends on its number too, so the activation energy adds its formation energy, with atoms taken from or given to the bulk. That is an effective energy at 300 °C, with the chemical potentials that the bulk's single defects set at the exact composition. Rates are from classical harmonic transition-state theory, with the forms in equilibrium with each other, and are poor for barriers under about 0.15 eV. All methods use r²SCAN's vibrations of all the free atoms, in which any mode under 0.7 THz counts as that, but for a saddle's unstable one. Diffusion is that of a walk on the listed hops. A hop with no prefactor of its own takes that of r²SCAN's limiting one, and a form with no vibrations of its own takes the entropy of r²SCAN's lowest. The walk's count of parallel paths can be threefold off. The temperatures stand for a working chip, an accelerated test and the hottest step in making its wiring, at zero pressure. The current's force isn't calculated here. Lengths are in Å, volumes in Å³, charges in e and moments in μB. Bader charges are rough, and are left out where the program found their basins unstable.", "search": {"about": "The potential tried hops of near atoms of either element into an empty site, and of two in a chain where one alone fell back. The defect had to stay within about 5 Å across, with at most three further misplaced atoms or empty sites. It sought no saddle over 7 eV. r²SCAN screened the likely hops by single points, and refined the lowest routes by climbing-image elastic bands.", "on the potential": {"forms": 190, "elastic bands": 753}, "in r²SCAN": {"single points": 54, "relaxations": 15, "elastic bands": 11}}, "effective formation energy of its lowest form, eV": {"r²SCAN": 1.45, "PBEsol": 1.72, "RPBE": 1.2, "spread": "0.52 eV, or 35% of their mean size"}, "binding energy of form 1 against its parts far apart (Au vacancy and Al on Au's site), in eV, positive if bound": {"r²SCAN": 0.15, "PBEsol": 0.15, "RPBE": 0.13}, "supercell": [[12.6613, 0.0, 0.0009], [0.4934, 0.0, -12.6877], [6.084, 10.2602, 6.3443]], "perfect crystal, in r²SCAN": {"Al": {"mean Bader charge": 1.92, "mean Bader volume": 7.05}, "Au": {"mean Bader charge": -1.92, "mean Bader volume": 27.25}}, "forms, with energies over each method's lowest": [{"form": 1, "energy, eV": {"r²SCAN": 0.0, "PBEsol": 0.0, "RPBE": 0.0}, "in r²SCAN": {"parts": [{"part": "Au vacancy", "site's multiplicity and symmetry": "2, m", "neighbours": {"Al": "1 at 2.21, 1 at 2.34, 1 at 2.54, 2 at 2.72, 1 at 2.76", "Au": "1 at 2.85, 1 at 2.87, 1 at 3.07"}, "neighbours in the perfect cell": {"Al": "2 at 2.59, 1 at 2.63, 1 at 2.67, 2 at 2.74", "Au": "2 at 2.93, 1 at 3.09"}, "neighbours' mean Bader charges": {"Al": 1.69, "Au": -2.14}}, {"part": "Al on Au's site", "site's multiplicity and symmetry": "2, m", "neighbours": {"Au": "1 at 2.68, 1 at 2.71, 1 at 2.77, 1 at 3.21", "Al": "3 at 2.77, 1 at 2.81, 2 at 2.84"}, "Bader charge": 0.77, "Bader volume": 13.4}], "the parts' distances from each other, from an antisite's lattice site": [4.61], "structure": {"elements, in order": "Al49Au46", "positions": [[5.897, 2.5655, -1.1869], [13.4233, 0.906, -5.1378], [3.6191, 2.5193, -4.2966], [2.842, 0.4632, -2.2588], [6.1307, 2.5736, -7.4844], [13.5545, 0.9021, -11.5017], [3.9382, 2.5511, -10.5744], [3.1358, 0.8256, -8.3683], [12.1134, 2.5333, -1.1099], [7.0318, 0.8569, -5.2251], [10.0367, 2.5525, -4.3045], [9.246, 0.8633, -2.0487], [12.4707, 2.5683, -7.4677], [7.2273, 0.8702, -11.5552], [10.2338, 2.5625, -10.6335], [9.4644, 0.8647, -8.3705], [12.242, 5.9299, -1.1579], [7.043, 4.295, -5.2329], [10.0267, 5.9832, -4.3028], [9.2779, 4.2582, -2.054], [12.46, 5.9707, -7.4726], [6.7448, 4.2527, 1.129], [9.7085, 6.0154, 2.0709], [9.4345, 4.3148, -8.3886], [12.2059, 9.3851, -1.113], [7.0474, 7.7405, -5.1945], [9.9863, 9.4104, -4.3105], [9.2188, 7.6901, -2.0311], [11.9454, 9.4471, 5.1978], [6.7835, 7.651, 1.1585], [9.8407, 9.3366, 2.003], [8.8854, 7.9256, 4.234], [5.8338, 5.9185, -1.1286], [13.3827, 4.2416, -5.1946], [16.3667, 6.0304, -4.3373], [2.9215, 4.3618, -2.1715], [6.1195, 6.0354, -7.4688], [13.0968, 4.1743, 1.1535], [16.1099, 5.9872, 2.0374], [3.1753, 4.3014, -8.3903], [5.8956, 9.4044, -1.0889], [13.3137, 7.722, -5.2363], [16.3284, 9.405, -4.2605], [15.554, 7.6773, -2.0234], [5.7154, 9.4283, 5.1076], [13.1338, 7.6523, 1.1269], [16.1046, 9.4109, 2.0548], [15.3219, 7.7025, 4.3032], [2.1144, 2.4459, -0.3568], [4.6133, 0.8672, -6.2335], [14.0245, 2.4158, -2.958], [5.3072, 0.866, -3.2232], [2.2292, 2.5916, -6.5095], [4.2925, 0.9357, 0.0552], [14.2292, 2.5731, -9.5047], [5.5123, 0.8236, -9.5245], [8.2838, 2.5491, -0.1249], [10.9636, 0.85, -6.2052], [7.6662, 2.5828, -3.1775], [11.6504, 0.7983, -3.1916], [8.5517, 2.5638, -6.4644], [10.6697, 0.7852, 0.1434], [7.8695, 2.574, -9.4939], [11.8327, 0.8682, -9.4926], [8.2674, 5.9319, -0.1413], [10.9413, 4.2804, -6.229], [7.6476, 5.9656, -3.1435], [11.6489, 4.2464, -3.2023], [8.5439, 6.0173, -6.4582], [10.6726, 4.2967, 0.1592], [7.3912, 6.1285, 3.2261], [11.8202, 4.2923, -9.5222], [8.2694, 9.3871, 0.0062], [10.9082, 7.7095, -6.2863], [7.6265, 9.3915, -3.1037], [11.5833, 7.7116, -3.1982], [8.5127, 9.5122, -6.4853], [10.7122, 7.6187, 0.1005], [11.396, 7.6431, 3.1683], [14.623, 5.8764, -0.103], [4.6226, 4.2775, -6.2264], [13.9572, 6.0265, -3.2033], [5.2665, 4.2607, -3.2482], [14.8698, 6.0099, -6.4582], [4.2664, 4.1307, 0.0908], [13.7441, 5.9775, 3.1902], [5.5388, 4.3107, -9.5405], [14.6264, 9.3973, -0.1062], [17.2959, 7.781, -6.2269], [13.9711, 9.3993, -3.1424], [5.2721, 7.6974, -3.1649], [14.8404, 9.4223, -6.4541], [17.0165, 7.6832, 0.1255], [13.737, 9.4077, 3.1909], [5.0482, 7.7579, 3.1555]]}}}, {"form": 2, "energy, eV": {"r²SCAN": 0.01, "PBEsol": 0.03, "RPBE": 0.03}, "in r²SCAN": {"parts": [{"part": "Al vacancy", "site's multiplicity and symmetry": "2, m"}, {"part": "Al on Au's site", "site's multiplicity and symmetry": "2, m"}, {"part": "Al on Au's site", "site's multiplicity and symmetry": "2, m"}], "the parts' distances from each other, from an antisite's lattice site": [2.59, 2.74, 4.61], "other atoms far off any site, with that distance": [["Al", 1.04]], "its vibrations' entropy over form 1's, with thermal expansion, in k": -0.1, "its share of these defects at 300 °C": 0.21}}, {"form": 3, "energy, eV": {"r²SCAN": 0.04, "PBEsol": 0.03, "RPBE": 0.04}, "in r²SCAN": {"parts": [{"part": "Au vacancy", "site's multiplicity and symmetry": "2, m"}, {"part": "Al on Au's site", "site's multiplicity and symmetry": "2, m"}], "the parts' distances from each other, from an antisite's lattice site": [4.31], "its vibrations' entropy over form 1's, with thermal expansion, in k": 0.4, "its share of these defects at 300 °C": 0.21}}, {"form": 4, "energy, eV": {"r²SCAN": 0.06, "PBEsol": 0.08, "RPBE": 0.08}, "in r²SCAN": {"parts": [{"part": "Au vacancy", "site's multiplicity and symmetry": "2, m"}, {"part": "Al on Au's site", "site's multiplicity and symmetry": "2, m"}], "the parts' distances from each other, from an antisite's lattice site": [2.93], "its vibrations' entropy over form 1's, with thermal expansion, in k": -0.7, "its share of these defects at 300 °C": 0.04}}, {"form": 5, "energy, eV": {"r²SCAN": 0.07, "PBEsol": 0.07, "RPBE": 0.07}, "in r²SCAN": {"parts": [{"part": "Au vacancy", "site's multiplicity and symmetry": "2, m"}, {"part": "Al on Au's site", "site's multiplicity and symmetry": "2, m"}], "the parts' distances from each other, from an antisite's lattice site": [4.79], "its vibrations' entropy over form 1's, with thermal expansion, in k": 0.1, "its share of these defects at 300 °C": 0.08}}, {"form": 6, "energy, eV": {"r²SCAN": 0.1, "PBEsol": 0.1, "RPBE": 0.09}, "in r²SCAN": {"parts": [{"part": "Au vacancy", "site's multiplicity and symmetry": "2, m"}, {"part": "Al on Au's site", "site's multiplicity and symmetry": "2, m"}], "the parts' distances from each other, from an antisite's lattice site": [4.93], "its vibrations' entropy over form 1's, with thermal expansion, in k": 0.3, "its share of these defects at 300 °C": 0.06}}, {"form": 7, "energy, eV": {"r²SCAN": 0.13, "PBEsol": 0.13, "RPBE": 0.11}, "in r²SCAN": {"parts": [{"part": "Au vacancy", "site's multiplicity and symmetry": "2, m"}, {"part": "Al on Au's site", "site's multiplicity and symmetry": "2, m"}], "the parts' distances from each other, from an antisite's lattice site": [4.85], "its vibrations' entropy over form 1's, with thermal expansion, in k": 0.4, "its share of these defects at 300 °C": 0.03}}, {"form": 8, "energy, eV": {"r²SCAN": 0.14, "PBEsol": 0.11, "RPBE": 0.11}, "in r²SCAN": {"parts": [{"part": "Au vacancy", "site's multiplicity and symmetry": "2, m"}, {"part": "Al on Au's site", "site's multiplicity and symmetry": "2, m"}], "the parts' distances from each other, from an antisite's lattice site": [4.29], "its vibrations' entropy over form 1's, with thermal expansion, in k": 0.5, "its share of these defects at 300 °C": 0.03}}, {"form": 9, "energy, eV": {"r²SCAN": 0.17, "PBEsol": 0.12, "RPBE": 0.15}, "in r²SCAN": {"parts": [{"part": "Au vacancy", "site's multiplicity and symmetry": "2, m"}, {"part": "Al on Au's site", "site's multiplicity and symmetry": "2, m"}], "the parts' distances from each other, from an antisite's lattice site": [4.85]}}, {"form": 10, "energy, eV": {"r²SCAN": 0.18, "PBEsol": 0.17, "RPBE": 0.15}, "in r²SCAN": {"parts": [{"part": "Au vacancy", "site's multiplicity and symmetry": "2, m"}, {"part": "Al on Au's site", "site's multiplicity and symmetry": "2, m"}], "the parts' distances from each other, from an antisite's lattice site": [3.42]}}, {"form": 11, "energy, eV": {"r²SCAN": 0.26, "PBEsol": 0.21, "RPBE": 0.23}, "in r²SCAN": {"parts": [{"part": "Au vacancy", "site's multiplicity and symmetry": "2, m"}, {"part": "Al on Au's site", "site's multiplicity and symmetry": "2, m"}], "the parts' distances from each other, from an antisite's lattice site": [4.82]}}, {"form": 12, "energy, eV": {"r²SCAN": 0.43, "PBEsol": 0.44, "RPBE": 0.36}, "in r²SCAN": {"parts": [{"part": "Au vacancy", "site's multiplicity and symmetry": "2, m"}, {"part": "Al on Au's site", "site's multiplicity and symmetry": "2, m"}], "the parts' distances from each other, from an antisite's lattice site": [4.85], "other atoms far off any site, with that distance": [["Al", 1.14]]}}, {"form": 13, "energy, eV": {"r²SCAN": 0.5, "PBEsol": 0.5, "RPBE": 0.4}, "in r²SCAN": {"parts": [{"part": "Al vacancy", "site's multiplicity and symmetry": "2, m"}, {"part": "Al on Au's site", "site's multiplicity and symmetry": "2, m"}, {"part": "Al on Au's site", "site's multiplicity and symmetry": "2, m"}], "the parts' distances from each other, from an antisite's lattice site": [2.74, 2.74, 3.42], "other atoms far off any site, with that distance": [["Al", 0.64], ["Al", 0.64]]}}], "hops, with energies likewise": [{"hop": 1, "from form": 12, "to form": 7, "moves": ["Al goes 1.64 Å, from off the sites to Al's site"], "saddle, eV": {"r²SCAN": 0.46, "PBEsol": 0.43, "RPBE": 0.39}}, {"hop": 2, "from form": 9, "to form": 12, "moves": ["Al goes 2.45 Å, from Al's site to Au's site"], "saddle, eV": {"r²SCAN": 0.47, "PBEsol": 0.42, "RPBE": 0.38}}, {"hop": 3, "from form": 4, "to form": 4, "moves": ["Al goes 2.33 Å along about ⟨110⟩, from Au's site to Au's site"], "saddle, eV": {"r²SCAN": 0.55, "PBEsol": 0.5, "RPBE": 0.48}, "r²SCAN Vineyard prefactor from form 1, THz": 2.5}, {"hop": 4, "from form": 10, "to form": 13, "moves": ["Al goes 2.1 Å, from Al's site to Au's site"], "saddle, eV": {"r²SCAN": 0.6, "PBEsol": 0.57, "RPBE": 0.49}, "r²SCAN Vineyard prefactor from form 1, THz": 17.0}, {"hop": 5, "from form": 4, "to form": 10, "moves": ["Au goes 2.6 Å along about ⟨1-10⟩, from Au's site to Au's site"], "saddle, eV": {"r²SCAN": 0.72, "PBEsol": 0.74, "RPBE": 0.58}, "r²SCAN Vineyard prefactor from form 1, THz": 3.1}, {"hop": 6, "from form": 3, "to form": 3, "moves": ["Al goes 2.62 Å along about ⟨20-1⟩, from Al's site to Au's site", "Al goes 2.37 Å, from Au's site to Al's site"], "saddle, eV": {"r²SCAN": 0.76, "PBEsol": 0.66, "RPBE": 0.61}}, {"hop": 7, "from form": 7, "to form": 6, "moves": ["Au goes 2.83 Å along about ⟨1-10⟩, from Au's site to Au's site"], "saddle, eV": {"r²SCAN": 1.01, "PBEsol": 0.98, "RPBE": 0.82}}, {"hop": 8, "from form": 8, "to form": 8, "moves": ["Al goes 2.64 Å, from Au's site to Al's site", "Al goes 2.57 Å along about ⟨12-1⟩, from Al's site to Au's site"], "saddle, eV": {"r²SCAN": 0.98, "PBEsol": 0.93, "RPBE": 0.79}}, {"hop": 9, "from form": 11, "to form": 9, "moves": ["Au goes 2.88 Å, from Au's site to Au's site"], "saddle, eV": {"r²SCAN": 1.23, "PBEsol": 1.16, "RPBE": 1.02}, "r²SCAN Vineyard prefactor from form 1, THz": 34.0}, {"hop": 10, "from form": 6, "to form": 8, "moves": ["Au goes 3.02 Å, from Au's site to Au's site"], "saddle, eV": {"r²SCAN": 1.34, "PBEsol": 1.36, "RPBE": 1.09}, "r²SCAN Vineyard prefactor from form 1, THz": 17.0}, {"hop": 11, "from form": 11, "to form": 3, "moves": ["Au goes 3.01 Å, from Au's site to Au's site"], "saddle, eV": {"r²SCAN": 1.32, "PBEsol": 1.34, "RPBE": 1.08}, "r²SCAN Vineyard prefactor from form 1, THz": 22.0}], "directions": {"across (100)": {"note": "In r²SCAN the lowest routes run no nearer than 44° to this direction, and count by their component. To go straight that way takes a higher hop.", "the hops in one period of r²SCAN's route, each in some orientation and sense": [10, 8, 10, 7, 1, 2, 9, 11, 6, 11, 9, 2, 1, 7], "limiting hop": {"r²SCAN": 10, "PBEsol": 10, "RPBE": 10}, "migration barrier, eV": {"r²SCAN": 1.34, "PBEsol": 1.36, "RPBE": 1.09, "spread": "0.27 eV, or 22% of their mean size"}, "form 1 isn't on this route, whose barrier from its own lowest form is, in eV": {"r²SCAN": 1.3, "PBEsol": 1.34, "RPBE": 1.05}, "activation energy, with its formation, eV": {"r²SCAN": 2.79, "PBEsol": 3.08, "RPBE": 2.29, "spread": "0.79 eV, or 29% of their mean size"}, "r²SCAN migration volume": 5.3, "rates": {"r²SCAN unstable mode, i THz": 1.4, "r²SCAN Vineyard prefactor from form 1, in the fixed cell, THz": 17.0, "prefactor with thermal expansion, as used, THz": 130.0, "log10 of the passages over one such saddle each way, per second, over the number of defects in the lowest form": {"100 °C": {"r²SCAN": -4.0, "PBEsol": -4.3, "RPBE": -0.6, "spread": 3.7}, "300 °C": {"r²SCAN": 2.3, "PBEsol": 2.1, "RPBE": 4.5, "spread": 2.4}, "400 °C": {"r²SCAN": 4.1, "PBEsol": 3.9, "RPBE": 5.9, "spread": 2.0}}}, "log10 of the defect's own diffusion coefficient at 300 °C, in cm²/s": {"r²SCAN": -13.5, "PBEsol": -13.7, "RPBE": -11.4}, "limiting saddle, in r²SCAN": {"moving atoms": [{"element": "Au", "off the straight line": 0.43, "neighbours": {"Al": "3 at 2.48, 1 at 2.77, 1 at 2.93"}, "Bader charge": -1.91, "Bader volume": 31.1}], "structure": {"elements, in order": "Al49Au46", "positions": [[5.8283, 2.5707, -1.2267], [13.3168, 0.8824, -5.1058], [3.645, 2.5737, -4.2883], [2.95, 0.7412, -2.1295], [6.1137, 2.5622, -7.4803], [14.364, 0.931, -11.4208], [3.9151, 2.599, -10.5366], [3.1347, 0.8337, -8.3765], [12.1373, 2.2786, -0.7948], [7.0169, 0.8494, -5.2429], [10.0535, 2.5149, -4.3169], [9.2623, 0.8709, -1.9782], [12.4386, 2.5772, -7.4366], [7.2078, 0.8796, -11.581], [10.1515, 2.5324, -10.7086], [9.422, 0.856, -8.4173], [12.2063, 5.9319, -1.1688], [7.0498, 4.2906, -5.2403], [10.0099, 5.9609, -4.2586], [9.2034, 4.2326, -2.0788], [12.4769, 5.9654, -7.4722], [6.7583, 4.2446, 1.1083], [9.7898, 5.8962, 2.0371], [9.4557, 4.2513, -8.368], [12.2004, 9.3826, -1.1026], [7.0042, 7.7478, -5.1872], [9.9794, 9.3834, -4.3167], [9.2355, 7.6893, -2.0158], [11.8411, 9.4644, 5.1887], [6.7477, 7.685, 1.1412], [9.7639, 9.3554, 2.0081], [9.0282, 7.6273, 4.2397], [5.8558, 5.9566, -1.1376], [13.3625, 4.2224, -5.1473], [16.4166, 6.1146, -4.3727], [3.0224, 4.5083, -2.2232], [6.1129, 6.0166, -7.4677], [13.0118, 4.1838, 1.2186], [16.0521, 5.988, 2.0631], [3.1577, 4.3145, -8.3412], [5.8597, 9.3735, -1.1186], [13.3455, 7.7405, -5.2549], [16.2082, 9.4328, -4.3643], [15.5642, 7.7122, -2.0261], [5.6687, 9.6301, 5.4028], [13.1429, 7.6315, 1.1243], [16.1483, 9.4674, 2.0607], [15.2799, 7.7407, 4.2848], [2.131, 2.8679, -0.356], [4.6056, 0.8556, -6.2209], [14.0226, 2.6078, -2.8956], [5.2662, 0.8339, -3.2549], [2.1949, 2.5312, -6.4356], [4.1969, 1.0053, 0.1387], [14.2016, 2.5944, -9.3915], [5.4964, 0.8227, -9.5346], [8.2444, 2.522, -0.2061], [10.95, 0.8348, -6.3517], [7.639, 2.5314, -3.2132], [11.6237, 0.8917, -2.9831], [8.5465, 2.5511, -6.4538], [11.4012, 0.8341, 1.4512], [7.8343, 2.582, -9.4974], [8.2834, 5.9691, -0.1083], [10.9338, 4.3125, -6.1964], [7.6324, 6.0172, -3.134], [11.6098, 4.2462, -3.1495], [8.5189, 6.0182, -6.4503], [10.654, 4.1804, 0.0594], [7.3972, 5.9649, 3.1709], [11.8024, 4.1481, -9.4745], [8.2697, 9.4175, -0.0994], [10.961, 7.6324, -6.2241], [7.6141, 9.3979, -3.096], [11.5744, 7.7159, -3.2014], [8.6247, 9.2626, -6.5661], [10.7078, 7.6297, 0.1183], [7.3671, 9.3567, 3.1878], [11.3615, 7.6604, 3.1152], [14.5827, 5.8247, -0.1123], [4.6134, 4.2752, -6.2203], [13.956, 6.0627, -3.2237], [5.3076, 4.3174, -3.2836], [14.8786, 5.9889, -6.4422], [4.3294, 4.2188, 0.1241], [13.7009, 5.9798, 3.2165], [5.5098, 4.3202, -9.5297], [14.6247, 9.3907, -0.0801], [17.2714, 7.8527, -6.3013], [13.9299, 9.3808, -3.1368], [5.2468, 7.8468, -3.1833], [14.8062, 9.4846, -6.5492], [16.9868, 7.6556, 0.1444], [13.7243, 9.4399, 3.1607], [4.9973, 7.6748, 3.178]]}}}, "along b": {"the hops in one period of r²SCAN's route, each in some orientation and sense": [5, 4, 4, 5, 3, 5, 4, 4, 5, 3], "limiting hop": {"r²SCAN": 5, "PBEsol": 5, "RPBE": 5}, "migration barrier, eV": {"r²SCAN": 0.72, "PBEsol": 0.74, "RPBE": 0.58, "spread": "0.16 eV, or 23% of their mean size"}, "form 1 isn't on this route, whose barrier from its own lowest form is, in eV": {"r²SCAN": 0.65, "PBEsol": 0.65, "RPBE": 0.49}, "activation energy, with its formation, eV": {"r²SCAN": 2.17, "PBEsol": 2.46, "RPBE": 1.78, "spread": "0.67 eV, or 31% of their mean size"}, "r²SCAN migration volume": 1.8, "rates": {"r²SCAN unstable mode, i THz": 1.1, "r²SCAN Vineyard prefactor from form 1, in the fixed cell, THz": 3.1, "prefactor with thermal expansion, as used, THz": 6.2, "log10 of the passages over one such saddle each way, per second, over the number of defects in the lowest form": {"100 °C": {"r²SCAN": 3.1, "PBEsol": 2.9, "RPBE": 5.0, "spread": 2.1}, "300 °C": {"r²SCAN": 6.5, "PBEsol": 6.3, "RPBE": 7.7, "spread": 1.4}, "400 °C": {"r²SCAN": 7.4, "PBEsol": 7.3, "RPBE": 8.5, "spread": 1.2}}}, "log10 of the defect's own diffusion coefficient at 300 °C, in cm²/s": {"r²SCAN": -10.2, "PBEsol": -10.3, "RPBE": -9.0}, "limiting saddle, in r²SCAN": {"moving atoms": [{"element": "Au", "off the straight line": 0.05, "neighbours": {"Al": "1 at 2.49, 2 at 2.55, 1 at 2.74, 1 at 2.91", "Au": "1 at 2.91"}, "Bader charge": -1.86, "Bader volume": 30.1}], "structure": {"elements, in order": "Al49Au46", "positions": [[5.8704, 2.5937, -1.1323], [13.4267, 0.8584, -5.5042], [3.6207, 2.5889, -4.2628], [2.6451, 0.477, -2.1106], [6.1241, 2.558, -7.457], [13.5984, 0.8936, -11.5526], [3.8695, 2.5266, -10.7326], [3.1639, 0.8657, -8.3634], [12.0535, 2.5824, -1.0592], [6.9759, 0.8839, -5.1524], [10.0782, 2.3318, -4.2647], [9.2102, 0.8811, -2.0454], [12.4555, 2.6308, -7.5516], [7.2335, 0.8546, -11.5598], [10.2502, 2.5682, -10.6325], [9.4413, 0.8448, -8.4088], [12.2353, 5.9443, -1.1236], [7.0433, 4.2827, -5.2385], [10.0521, 5.9166, -4.2937], [9.3509, 4.2158, -2.0339], [12.4347, 5.9687, -7.503], [6.7993, 4.291, 1.1476], [9.6795, 6.0383, 2.0682], [9.4563, 4.3054, -8.3799], [12.222, 9.4348, -1.1172], [7.0239, 7.6073, -5.1287], [10.0877, 9.4099, -4.2711], [9.2471, 7.6629, -2.0811], [11.9775, 9.3908, 5.1823], [6.804, 7.6712, 1.1736], [9.7442, 9.3582, 2.0556], [8.897, 7.8834, 4.2742], [5.87, 5.9848, -1.1289], [13.341, 4.3562, -5.2712], [16.2892, 5.9659, -4.2878], [2.9863, 4.3022, -2.0267], [6.1157, 6.0107, -7.5133], [13.1518, 4.2293, 1.1465], [16.1734, 6.03, 2.0875], [3.1699, 4.2721, -8.4352], [5.8977, 9.3385, -1.1853], [13.348, 7.6893, -5.2162], [16.3078, 9.3867, -4.2817], [15.5284, 7.6939, -1.9851], [5.6568, 9.2981, 5.3428], [13.1329, 7.6965, 1.1258], [16.293, 9.6989, 2.1179], [15.3839, 7.7443, 4.2921], [13.8256, 2.5987, -3.0797], [1.9109, 2.5351, -0.3302], [4.5852, 0.8616, -6.1877], [5.2167, 0.8689, -3.1574], [2.2267, 2.6649, -6.4753], [4.3239, 0.8457, 0.0097], [14.2198, 2.5459, -9.5114], [5.5189, 0.9059, -9.5387], [8.2873, 2.5501, -0.1087], [10.9898, 0.8699, -6.3012], [7.6269, 2.6172, -3.14], [8.5416, 2.5272, -6.4332], [10.6787, 0.7993, 0.0796], [7.891, 2.5913, -9.484], [11.8291, 0.8366, -9.5575], [8.2967, 5.9635, -0.1636], [10.9188, 4.2431, -6.2149], [7.6751, 5.898, -3.1341], [11.6674, 4.0606, -3.2451], [8.5569, 5.9939, -6.461], [10.684, 4.3482, 0.2083], [7.3718, 6.105, 3.2333], [11.8406, 4.326, -9.5578], [8.3202, 9.3017, -0.0872], [10.944, 7.6971, -6.2555], [7.6729, 9.4141, -3.1569], [11.6181, 7.6369, -3.188], [8.5182, 9.3411, -6.3512], [10.7335, 7.6826, 0.1003], [6.2135, 10.5305, 3.1708], [11.3735, 7.655, 3.1433], [14.6507, 5.9764, -0.0628], [4.624, 4.2914, -6.2329], [13.9593, 5.9362, -3.1249], [5.2743, 4.2823, -3.2183], [14.864, 6.0142, -6.5074], [4.3628, 4.2674, 0.1608], [13.7762, 6.0283, 3.184], [5.5221, 4.2253, -9.5518], [14.6422, 9.4606, -0.017], [17.2503, 7.6417, -6.1564], [13.9473, 9.377, -3.1356], [5.2527, 7.6734, -3.1736], [14.8534, 9.4127, -6.4669], [17.0313, 7.7166, 0.1545], [13.7298, 9.394, 3.175], [5.0632, 7.857, 3.1457]]}}}, "across (001)": {"note": "In r²SCAN the lowest routes run no nearer than 44° to this direction, and count by their component. To go straight that way takes a higher hop.", "the hops in one period of r²SCAN's route, each in some orientation and sense": [10, 8, 10, 7, 1, 2, 9, 11, 6, 11, 9, 2, 1, 7], "limiting hop": {"r²SCAN": 10, "PBEsol": 10, "RPBE": 10}, "energies and rates": "the same as across (100)", "log10 of the defect's own diffusion coefficient at 300 °C, in cm²/s": {"r²SCAN": -13.5, "PBEsol": -13.7, "RPBE": -11.4}}}, "for reference, copper's vacancy, calculated alike": {"migration barrier, eV": {"r²SCAN": 0.81, "PBEsol": 0.82, "RPBE": 0.69}, "activation energy, with its formation, eV": {"r²SCAN": 1.96, "PBEsol": 2.07, "RPBE": 1.68}}, "doubts": ["Some of these results are doubtful; see the notes after them."], "notes_on_the_results": {"doubts": ["The potential's search left paths untried or unsettled that might be lower."]}, "run_times": ["r²SCAN relaxation of the crystal, and its stresses in each functional, in our DFT code (8 atoms): 270 s on 16 vCPUs (AMD EPYC).", "r²SCAN relaxation in our DFT code (96 atoms): 34 s on 16 vCPUs (Intel Xeon).", "r²SCAN single point, with a search for lower electronic states, in our DFT code, 25 runs (95 to 96 atoms): 18 to 27 s each on one H100.", "PBEsol single point, with a search for lower electronic states, in our DFT code, 25 runs (95 to 96 atoms): 12 to 19 s each on one H100.", "RPBE single point, with a search for lower electronic states, in our DFT code, 25 runs (95 to 96 atoms): 13 to 20 s each on one H100.", "r²SCAN vibrations in our DFT code, 2 runs (96 atoms): 24 s each on one H100.", "search for forms and paths on a learned potential (95 atoms): 3,655 s on 16 vCPUs (Intel Xeon).", "r²SCAN single points on proposed structures in our DFT code, 9 runs (95 atoms): 14 to 35 s each on one H100.", "r²SCAN relaxation in our DFT code, 15 runs (95 atoms): 9 to 24 s each on one H100.", "r²SCAN climbing-image elastic band in our DFT code, 11 runs (95 atoms): 20 to 42 s each on one H100.", "r²SCAN vibrations, for some of the atoms, in our DFT code, 24 runs (95 atoms): 86 to 110 s each on one H100."]}